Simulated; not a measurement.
{"material": "P2₁3 RuSi(110) on F-43m ZnSe(110)", "family": "junctions of semiconductors and insulators", "design": {"substrate": "ZnSe", "film": "RuSi", "fit": 1}, "method": "One abrupt interface between two stoichiometric slabs in vacuum, at 0 K, with the film strained to the substrate. Indices are on the axes of each space group's standard setting. Each crystal was relaxed beforehand in r²SCAN+rVV10 in VASP. The learned potential PET-MAD ranked its faces and endings, and with D3 chose the arrangement, and but for magnetic metals and some other magnets set the film's thinning and inner displacements and each slab's far face, which DFT holds as they are. r²SCAN+rVV10 in our DFT code (PAW, 480 eV, dipole correction) relaxed up to 6 Å on each side of the interface, and the same atoms of each slab alone, for up to three pairs of endings. The values are those of the pair with the highest work of separation less the cost of its two cuts, which is the potential's less what the bare slabs gain in DFT. Band edges are those of the unstrained bulk crystals in HSE06, plus any spin–orbit shift from r²SCAN in VASP, lined up by the atoms' potentials in each slab's middle, and followed to the interface along any field there.", "check_against_measurements": {"summary": "The valence offsets were compared with published measurements on 103 pairs, whatever face was measured, and the conduction offsets on 40, many of them derived from measured gaps. They were 0.91 and 0.93 eV off (root mean square). Half of the valence offsets were within 0.38 eV, but 19 missed by over 1 eV, and the worst by 3.9 eV. Sorted afterwards, those with a face that is said to be made neutral by a partly filled plane, or with a warning of a field, did no better than predicting no change, and those with a gap of over 6 eV were about 1.2 eV off. The work and the dipole are unchecked. About a fifth of the library was added after this comparison: most of its magnets, ordered alloys and semimetals, every crystal of over 24 atoms, and those with Pr, Nd or a noble gas.", "properties": {"valence offset": {"bar": "missed, with a mean error in a change of 0.92 eV, against a bar of 0.35 and 1.76 for predicting no change", "least_change_taken_as_resolved": "0.95 eV"}, "conduction offset": {"bar": "missed, with a mean error in a change of 0.70 eV, against a bar of 0.35 and 1.42 for predicting no change", "least_change_taken_as_resolved": "0.95 eV"}}}, "known_limit": "Our DFT code often warns that a k-mesh, which is shifted off Γ, lacks the crystal's symmetry. For 107 bulk crystals with that warning, the HSE06 gaps were within 0.1 eV of VASP's. Its effect on the slabs is untested.", "warnings": ["Nothing tests how far the two crystals would react in time, or whether this interface could be grown. Other faces, endings or oxygen contents can give very different values."], "caution": "Some of these results are doubtful; see the notes after them.", "substrate": {"formula": "ZnSe", "space_group": "F-43m", "lattice_lengths_A": [5.645, 5.645, 5.645], "face": "(110)", "cells_in_the_ending": 1, "outer_planes_before_relaxing": "ZnSe, ZnSe at 2.0 Å", "on_the_relaxed_bare_face": "each element's outermost atom lies at a depth of 0.0 Å for Se and 0.6 Å for Zn", "hse06_gap_eV": 2.34, "r2scan_rvv10_gap_without_spin_orbit_coupling_eV": 1.87, "spin_orbit_coupling_included": true, "bare_ionisation_energy_eV": 6.18, "bare_electron_affinity_eV": 3.84}, "film": {"formula": "RuSi", "space_group": "P2_13", "lattice_lengths_A": [4.701, 4.701, 4.701], "face": "(110)", "cells_in_the_ending": 1, "outer_planes_before_relaxing": "Si, RuSi at 0.6 Å, Ru₂ at 1.4 Å, RuSi at 2.2 Å", "on_the_relaxed_bare_face": "each element's outermost atom lies at a depth of 0.0 Å for Si and 0.6 Å for Ru", "note": "The lattice lengths are the unstrained crystal's, and the bare levels the strained film's.", "hse06_gap_eV": 0.7, "r2scan_rvv10_gap_without_spin_orbit_coupling_eV": 0.3, "spin_orbit_coupling_included": true, "bare_ionisation_energy_eV": 5.27, "bare_electron_affinity_eV": 4.57}, "fit": "2 cells of RuSi(110) on 3 of ZnSe(110), with [1-10] along [1-1-2], in 67.6 Å² and 172 atoms; the film is strained by +4.0% and +4.0% in the plane and −2.8% along its normal", "values": {"valence_offset_eV": 1.04, "conduction_offset_eV": -0.6, "work_of_separation_J_per_m2": 1.27, "shortest_distance_across_A": 2.27, "interface_dipole_eV": 0.13, "alignment": "straddling (type I), with the lower conduction edge in RuSi and the higher valence edge in RuSi"}, "standard_errors": {}, "definitions": {"valence_offset_eV": "The film's valence edge less the substrate's.", "conduction_offset_eV": "The film's conduction edge less the substrate's.", "work_of_separation_J_per_m2": "The energy to part the interface into two relaxed slabs, with the film still strained.", "shortest_distance_across_A": "The shortest distance between an atom of the substrate and one of the film.", "interface_dipole_eV": "How far joining raises the film's levels against the substrate's, from where a common vacuum level puts them."}, "search": ["the learned potential PET-MAD, with D3's dispersion, relaxed 32 placings, and has a work of separation of 1.41 J/m² for this one", "ZnSe ends, before relaxing and in one cell of its face, in ZnSe, ZnSe at 2.0 Å", "RuSi ends, before relaxing and in one cell of its face, in Si, RuSi at 0.6 Å, Ru₂ at 1.4 Å, RuSi at 2.2 Å", "RuSi is chiral, and the search may have laid it in either hand"], "other_endings": [], "bonding": "shortest distance across 2.27 Å (Si–Se, the film's atom first); contacts within 1.17 times their covalent radii and 0.7 Å of both atoms' shortest: Si–Se 3.0 per nm² at 2.27–2.40 Å, Ru–Zn 8.9 per nm² at 2.47–3.12 Å, Si–Zn 3.0 per nm² at 2.54–2.60 Å, Ru–Se 4.4 per nm² at 2.56–2.84 Å", "structure": {"cell_A": [[3.991, 5.645, 0.0], [-7.983, 5.645, 0.0], [0.0, 0.0, 56.0]], "symbols": "Zn Se Zn Se Zn Se Zn Se Zn Se Zn Se Zn Se Zn Se Zn Se Zn Se Zn Se Zn Se Zn Se Zn Se Zn Se Zn Se Zn Se Zn Se Zn Se Zn Se Zn Se Zn Se Zn Se Zn Se Zn Se Zn Se Zn Se Zn Se Zn Se Zn Se Si Ru Si Ru Ru Ru Si Si Si Ru Si Ru Ru Ru Si Si Si Ru Si Ru Ru Ru Si Si Si Ru Si Ru Ru Ru Si Si Si Ru Si Ru Ru Ru Si Si Si Ru Si Ru Ru Ru Si Si Si Ru Si Ru Ru Ru Si Si Si Ru Si Ru Ru Ru Si Si Si Ru Si Ru Ru Ru Si Si Si Ru Si Ru Ru Ru Si Si Si Ru Si Ru Ru Ru Si Si Si Ru Si Ru Ru Ru Si Si Si Ru Si Ru Ru Ru Si Si Si Ru Si Ru Ru Ru Si Si", "substrate_atoms": 60, "positions_from_the_learned_potential_A": [[-2.0, 8.88, 7.96], [-3.99, 4.36, 7.33], [-3.99, 5.63, 9.4], [-2.0, 7.05, 9.5], [-1.99, 8.48, 11.5], [-3.99, 9.9, 11.45], [-3.99, 5.64, 13.47], [-2.0, 7.06, 13.47], [-2.0, 8.47, 15.46], [-3.99, 9.88, 15.46], [-3.99, 5.64, 17.46], [-2.0, 7.06, 17.46], [-2.0, 8.47, 19.45], [-3.99, 9.88, 19.45], [-3.98, 5.6, 21.46], [-2.02, 7.05, 21.48], [-2.01, 8.39, 23.53], [-4.0, 9.8, 23.45], [-3.96, 5.45, 25.47], [-2.04, 6.97, 25.56], [1.99, 3.24, 7.96], [-3.99, 10.0, 7.33], [-3.99, 11.28, 9.4], [-5.99, 7.05, 9.5], [2.0, 2.83, 11.5], [0.0, 4.25, 11.45], [0.0, 0.0, 13.47], [-5.99, 7.06, 13.47], [2.0, 2.82, 15.46], [0.0, 4.23, 15.46], [0.0, 0.0, 17.46], [-5.99, 7.06, 17.46], [2.0, 2.82, 19.45], [0.0, 4.23, 19.45], [-4.0, 11.27, 21.45], [-5.99, 7.01, 21.41], [1.92, 2.9, 23.25], [0.06, 4.41, 23.5], [-4.62, 10.24, 25.78], [-5.95, 7.02, 25.19], [-2.0, 3.24, 7.96], [-0.0, 4.36, 7.33], [0.0, 5.63, 9.4], [2.0, 7.05, 9.5], [-1.99, 2.83, 11.5], [-3.99, 4.25, 11.45], [0.0, 5.64, 13.47], [-2.0, 1.41, 13.47], [-2.0, 2.82, 15.46], [-3.99, 4.23, 15.46], [0.0, 5.64, 17.46], [2.0, 7.06, 17.46], [-2.0, 2.82, 19.45], [-3.99, 4.23, 19.45], [-0.01, 5.69, 21.42], [-1.97, 1.42, 21.42], [-1.87, 2.97, 23.27], [-3.98, 4.13, 23.41], [0.17, 5.43, 25.82], [-1.47, 1.33, 25.11], [0.68, 2.07, 48.67], [-1.67, 2.9, 48.14], [2.24, 6.05, 47.94], [-4.07, 9.81, 47.43], [0.94, 4.07, 47.33], [0.21, 1.24, 46.57], [-5.32, 7.8, 46.84], [-2.35, 2.2, 46.01], [2.61, 4.9, 45.59], [0.25, 5.52, 44.99], [0.35, 3.11, 45.02], [-6.22, 6.91, 44.21], [-1.22, 1.29, 44.16], [2.25, 4.09, 43.42], [-3.43, 10.54, 43.39], [-0.45, 4.91, 42.82], [0.59, 2.14, 42.36], [-1.73, 2.69, 41.76], [2.27, 5.9, 41.78], [-4.24, 9.72, 41.0], [0.77, 4.11, 40.95], [0.26, 1.27, 40.19], [-5.43, 7.72, 40.16], [-2.45, 2.08, 39.59], [2.58, 4.97, 39.13], [0.26, 5.51, 38.53], [0.27, 3.08, 38.55], [-6.24, 6.9, 37.77], [-1.22, 1.29, 37.72], [2.25, 4.09, 36.96], [-3.43, 10.54, 36.93], [-0.45, 4.91, 36.36], [0.59, 2.14, 35.9], [-1.73, 2.69, 35.3], [2.27, 5.9, 35.32], [-4.24, 9.72, 34.54], [0.77, 4.11, 34.49], [0.26, 1.27, 33.73], [-5.43, 7.72, 33.7], [-2.45, 2.08, 33.13], [2.58, 4.97, 32.67], [0.26, 5.51, 32.07], [0.27, 3.08, 32.09], [-6.24, 6.95, 31.35], [-1.22, 1.25, 31.28], [2.25, 4.1, 30.49], [-3.45, 10.57, 30.52], [-0.34, 4.89, 29.9], [0.64, 2.03, 29.36], [-1.66, 2.59, 28.84], [2.23, 5.8, 28.72], [-4.13, 9.7, 28.12], [0.75, 4.01, 27.97], [0.34, 1.2, 27.07], [-5.42, 7.83, 27.39], [-2.67, 2.22, 26.81], [-3.31, 4.89, 48.67], [-5.66, 5.72, 48.14], [-1.75, 8.87, 47.94], [-0.07, 6.99, 47.43], [-3.05, 6.89, 47.33], [-3.78, 4.07, 46.57], [-1.33, 4.97, 46.84], [-6.34, 5.02, 46.01], [-1.39, 7.73, 45.59], [-3.74, 8.35, 44.99], [-3.64, 5.93, 45.02], [-2.23, 4.09, 44.21], [-5.21, 4.11, 44.16], [-1.74, 6.92, 43.42], [0.56, 7.72, 43.39], [-4.44, 7.73, 42.82], [-3.4, 4.97, 42.36], [-5.72, 5.51, 41.76], [-1.73, 8.72, 41.78], [-0.25, 6.9, 41.0], [-3.22, 6.94, 40.95], [-3.73, 4.09, 40.19], [-1.43, 4.9, 40.16], [-6.44, 4.91, 39.59], [-1.41, 7.79, 39.13], [-3.73, 8.33, 38.53], [-3.72, 5.9, 38.55], [-2.24, 4.08, 37.77], [-5.22, 4.11, 37.72], [-1.74, 6.92, 36.96], [0.56, 7.72, 36.93], [-4.44, 7.73, 36.36], [-3.4, 4.97, 35.9], [-5.72, 5.51, 35.3], [-1.73, 8.72, 35.32], [-0.25, 6.9, 34.54], [-3.22, 6.94, 34.49], [-3.73, 4.09, 33.73], [-1.43, 4.9, 33.7], [-6.44, 4.91, 33.13], [-1.41, 7.79, 32.67], [-3.73, 8.33, 32.07], [-3.72, 5.9, 32.09], [-2.21, 4.03, 31.3], [-5.22, 4.11, 31.25], [-1.78, 6.88, 30.53], [0.57, 7.63, 30.44], [-4.39, 7.78, 29.88], [-3.48, 5.06, 29.59], [-5.74, 5.69, 28.94], [-1.79, 8.69, 28.88], [-0.27, 6.81, 28.14], [-3.19, 6.83, 27.99], [-3.92, 4.03, 27.52], [-1.59, 4.76, 27.65], [-6.21, 4.74, 26.89]], "relaxed_positions_A": [[-2.0, 8.88, 7.96], [-3.99, 4.36, 7.33], [-3.99, 5.63, 9.4], [-2.0, 7.05, 9.5], [-1.99, 8.48, 11.5], [-3.99, 9.9, 11.45], [-3.99, 5.64, 13.47], [-2.0, 7.06, 13.47], [-2.0, 8.47, 15.46], [-3.99, 9.88, 15.46], [-3.99, 5.64, 17.46], [-2.0, 7.06, 17.46], [-2.0, 8.47, 19.45], [-3.99, 9.88, 19.45], [-3.99, 5.61, 21.46], [-2.02, 7.03, 21.42], [-2.04, 8.35, 23.48], [-3.99, 9.82, 23.42], [-3.96, 5.39, 25.42], [-2.12, 6.97, 25.44], [1.99, 3.24, 7.96], [-3.99, 10.0, 7.33], [-3.99, 11.28, 9.4], [-5.99, 7.05, 9.5], [2.0, 2.83, 11.5], [0.0, 4.25, 11.45], [0.0, 0.0, 13.47], [-5.99, 7.06, 13.47], [2.0, 2.82, 15.46], [0.0, 4.23, 15.46], [0.0, 0.0, 17.46], [-5.99, 7.06, 17.46], [2.0, 2.82, 19.45], [0.0, 4.23, 19.45], [-4.0, 11.3, 21.45], [-5.99, 7.04, 21.43], [1.9, 2.94, 23.3], [0.04, 4.43, 23.55], [-4.5, 10.22, 25.77], [-5.93, 7.02, 25.21], [-2.0, 3.24, 7.96], [-0.0, 4.36, 7.33], [0.0, 5.63, 9.4], [2.0, 7.05, 9.5], [-1.99, 2.83, 11.5], [-3.99, 4.25, 11.45], [0.0, 5.64, 13.47], [-2.0, 1.41, 13.47], [-2.0, 2.82, 15.46], [-3.99, 4.23, 15.46], [0.0, 5.64, 17.46], [2.0, 7.06, 17.46], [-2.0, 2.82, 19.45], [-3.99, 4.23, 19.45], [0.0, 5.68, 21.45], [-1.97, 1.43, 21.43], [-1.88, 2.96, 23.32], [-4.01, 4.1, 23.35], [0.04, 5.55, 25.86], [-1.46, 1.3, 25.17], [0.68, 2.05, 48.75], [-1.67, 2.88, 48.21], [2.24, 6.03, 48.02], [-4.07, 9.8, 47.51], [0.94, 4.05, 47.4], [0.21, 1.23, 46.64], [-5.32, 7.78, 46.92], [-2.35, 2.18, 46.09], [2.6, 4.89, 45.66], [0.25, 5.51, 45.07], [0.35, 3.09, 45.1], [-6.22, 6.89, 44.29], [-1.22, 1.27, 44.23], [2.25, 4.08, 43.49], [-3.43, 10.53, 43.47], [-0.45, 4.89, 42.9], [0.59, 2.13, 42.44], [-1.73, 2.67, 41.84], [2.26, 5.89, 41.86], [-4.24, 9.7, 41.07], [0.77, 4.1, 41.03], [0.26, 1.26, 40.26], [-5.43, 7.7, 40.24], [-2.45, 2.07, 39.67], [2.58, 4.95, 39.21], [0.26, 5.5, 38.61], [0.27, 3.06, 38.63], [-6.24, 6.88, 37.84], [-1.23, 1.27, 37.8], [2.25, 4.08, 37.03], [-3.43, 10.53, 37.01], [-0.45, 4.89, 36.44], [0.59, 2.13, 35.98], [-1.73, 2.67, 35.38], [2.26, 5.89, 35.4], [-4.24, 9.7, 34.61], [0.77, 4.1, 34.57], [0.26, 1.26, 33.8], [-5.43, 7.7, 33.78], [-2.45, 2.07, 33.21], [2.58, 4.95, 32.75], [0.26, 5.5, 32.15], [0.27, 3.06, 32.17], [-6.24, 6.94, 31.41], [-1.22, 1.25, 31.37], [2.26, 4.09, 30.57], [-3.45, 10.55, 30.58], [-0.37, 4.9, 29.97], [0.64, 2.01, 29.41], [-1.66, 2.55, 28.92], [2.24, 5.77, 28.76], [-4.16, 9.69, 28.16], [0.72, 3.98, 28.07], [0.38, 1.16, 27.14], [-5.42, 7.83, 27.4], [-2.69, 2.22, 26.84], [-3.32, 4.87, 48.75], [-5.66, 5.71, 48.21], [-1.75, 8.86, 48.02], [-0.08, 6.97, 47.51], [-3.05, 6.87, 47.4], [-3.78, 4.05, 46.64], [-1.33, 4.96, 46.92], [-6.34, 5.01, 46.09], [-1.39, 7.71, 45.66], [-3.74, 8.33, 45.07], [-3.65, 5.92, 45.1], [-2.23, 4.07, 44.29], [-5.21, 4.09, 44.23], [-1.74, 6.9, 43.49], [0.56, 7.7, 43.47], [-4.44, 7.71, 42.9], [-3.41, 4.95, 42.44], [-5.73, 5.5, 41.84], [-1.73, 8.71, 41.86], [-0.25, 6.88, 41.07], [-3.22, 6.92, 41.03], [-3.74, 4.08, 40.26], [-1.44, 4.88, 40.24], [-6.44, 4.89, 39.67], [-1.41, 7.77, 39.21], [-3.73, 8.32, 38.61], [-3.72, 5.89, 38.63], [-2.25, 4.06, 37.84], [-5.22, 4.1, 37.8], [-1.74, 6.9, 37.03], [0.56, 7.7, 37.01], [-4.44, 7.71, 36.44], [-3.41, 4.95, 35.98], [-5.73, 5.5, 35.38], [-1.73, 8.71, 35.4], [-0.25, 6.88, 34.61], [-3.22, 6.92, 34.57], [-3.74, 4.08, 33.8], [-1.44, 4.88, 33.78], [-6.44, 4.89, 33.21], [-1.41, 7.77, 32.75], [-3.73, 8.32, 32.15], [-3.72, 5.89, 32.17], [-2.22, 4.02, 31.36], [-5.23, 4.1, 31.36], [-1.79, 6.88, 30.62], [0.57, 7.62, 30.5], [-4.39, 7.75, 29.94], [-3.48, 5.05, 29.63], [-5.76, 5.6, 29.02], [-1.75, 8.64, 28.89], [-0.2, 6.78, 28.28], [-3.19, 6.85, 28.07], [-3.89, 4.04, 27.55], [-1.58, 4.74, 27.64], [-6.18, 4.7, 26.93]], "largest_force_eV_per_A": 0.035}, "notes_on_the_results": {"warnings": ["Alone, the slab of RuSi has states deep in its gap, as a face that isn't fully reconstructed does. Its bare levels, the dipole and the work may therefore be far from a real surface's, and so may the line-up where the crystals hardly bond.", "The joined cell has next to no gap in r²SCAN, so the offsets depend on how the states there are filled.", "The joined cell has rearranged, moving an atom of Zn in ZnSe by 1.2 Å, and another search could end elsewhere."]}, "run_times": ["structure search with the learned potential PET-MAD and D3 (172 atoms): 497 s on 16 vCPUs (AMD EPYC).", "r²SCAN+rVV10 potentials and edges of a bulk crystal in our DFT code, 2 runs (2 to 8 atoms): 5 to 6 s each on 16 vCPUs (AMD EPYC, Intel Xeon).", "HSE06 band edges of a bulk crystal in our DFT code, 2 runs (2 to 8 atoms): 6 to 9 s each on 16 vCPUs (AMD EPYC).", "r²SCAN+rVV10 relaxation of a slab in our DFT code, 3 runs (60 to 172 atoms): 47 to 691 s each on 16 vCPUs (AMD EPYC, Intel Xeon).", "r²SCAN+rVV10 single point of a slab in our DFT code, 3 runs (60 to 172 atoms): 38 to 238 s each on 16 vCPUs (AMD EPYC, Intel Xeon)."]}